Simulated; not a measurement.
{"series": "Adsorption of compounds of W on chlorinated rutile TiO₂(110), with 2.6 terminal Cl and 2.6 bridging Cl per nm²", "what_changes": "the ligands", "about": "These values are gathered from the members' own records, and the series may have further members that aren't given here. A pair of members is compared in the methods that have both. The methods disagree on it if two put it in opposite orders, each by more than any stated margin, and it's otherwise too close to tell if one is within that margin. Signs are counted likewise. A percentage is null where the mean size is within the margin. Agreement between methods doesn't show that they're right.", "quantities": [{"quantity": "adsorption energy, in eV", "methods_and_checks": ["Plane-wave PAW DFT, with one adsorbate in a periodic slab's cell. A learned potential proposed the poses, r²SCAN+rVV10 relaxed the best, and the other functionals took its lowest structure, which they relaxed again on metals and left as it was elsewhere, so another form may be lower in them. Each value is for the lowest structure found in which the adsorbate stays whole, counted from the clean slab and the free adsorbate, and is negative for binding. A member that reacted in every start, or in effect in its lowest structure, is missing. Reactions weren't searched for and no barrier was calculated, so a member with no remark on a lower product may be only metastable too. Members can also differ in their cell, as each one's coverage shows, and unlike surfaces in their slab's thickness and in how fully they're ended."], "members": [{"member": "WCl5", "note": "0.9 per nm²; W bonded to the surface's Cl at 2.51 Å; its class is unchecked against measurements; its own record has a doubt", "r²SCAN+rVV10": -1.2, "rev-vdW-DF2": -1.01, "RPBE-D3": -0.89, "HSE06-D3": -1.52}, {"member": "W(CO)6", "note": "0.9 per nm²; O bonded to the surface's Ti at 2.28 Å; its class is unchecked against measurements", "r²SCAN+rVV10": -0.91, "rev-vdW-DF2": -0.69, "RPBE-D3": -0.66, "HSE06-D3": -1.06, "ωB97M-V": -0.98}, {"member": "W(NtBu)2(NMe2)2", "note": "0.4 per nm²; no bond to the surface; its class is unchecked against measurements; its own record has a doubt", "r²SCAN+rVV10": -1.29, "rev-vdW-DF2": -1.17, "RPBE-D3": -1.32}], "agreement": {"margin": 0.05, "all methods": {"on_each_member's_sign": {"agree": 3, "disagree": 0}, "on_each_pair's_order": {"agree": 3, "disagree": 0}}, "rev-vdW-DF2 against r²SCAN+rVV10": {"on_each_member's_sign": {"agree": 3, "disagree": 0}, "on_each_pair's_order": {"agree": 3, "disagree": 0}, "mean_difference": 0.177, "mean_absolute_difference_as_percent_of_the_mean_size": 15.6, "mean_absolute_difference_in_changes_between_members_as_percent_of_their_mean_size": 26.3}, "RPBE-D3 against r²SCAN+rVV10": {"on_each_member's_sign": {"agree": 3, "disagree": 0}, "on_each_pair's_order": {"agree": 3, "disagree": 0}, "mean_difference": 0.177, "mean_absolute_difference_as_percent_of_the_mean_size": 17.4, "mean_absolute_difference_in_changes_between_members_as_percent_of_their_mean_size": 89.5}, "HSE06-D3 against r²SCAN+rVV10": {"on_each_member's_sign": {"agree": 2, "disagree": 0}, "on_each_pair's_order": {"agree": 1, "disagree": 0}, "mean_difference": -0.235, "mean_absolute_difference_as_percent_of_the_mean_size": 22.3, "mean_absolute_difference_in_changes_between_members_as_percent_of_their_mean_size": 58.6}}}]}